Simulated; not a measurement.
{"property": "segregation of a dopant, solute or vacancy to a planar fault", "host": "Si", "host_structure": "hexagonal-diamond", "fault": "I3 (T2) stacking fault on (0 0 0 1)", "guest": "interstitial Cu, at a charge of +1", "series": ["Interstitials at the I3 (T2) stacking fault on (0 0 0 1) in hexagonal-diamond Si"], "definition": "A segregation energy is that of the cell with the guest at a site, less that with it at the reference, 14.2 Å from the fault's middle. A negative one means that the fault binds the guest. The cell has a uniform background of opposite charge, and no free carriers. The record is for this charge alone, which needn't be the stable one.", "method": "r²SCAN in VASP 6.6.1, with plane waves and PAW, in a fixed periodic cell of 240 sites, in which the faults lie 32 Å apart and the guest 13.3 Å from its images. The learned potential PET-MAD, which knows no charge, relaxed 18 starts, in the empty spheres and bonds near the fault and far from it. r²SCAN relaxed every atom from 16 starts, among them the potential's lowest forms, shaken and without symmetry. It took the PAW files Si and Cu, and our own optimiser moved the atoms. Any Bader charges are critic2's, on VASP's grid, and any moments are within the PAW spheres. The plane waves had a cutoff of 370 eV, with Gaussian smearing of 0.01 eV, and energies are taken to zero width. The k-mesh was 2×2×1, shifted off Γ. Each final structure was run with and without spin, unless it had closed shells and a gap of over 0.4 eV, and the lower state kept. HSE06 and PBEsol repeated the main sites as single points on r²SCAN's structures, at 370 and 370 eV. The structures were scaled by 0.999 for PBEsol, which brings the pure host to that functional's own volume. HSE06 began from r²SCAN's spin, at the one k-point (¼, ¼, ¼) and with a coarser grid for the orbitals, and its energies add r²SCAN's change from those to its own mesh and grid. There is no spin–orbit coupling, and no vibration or temperature. Neighbours are listed out to 2.87 Å, or to 1.22 times the nearest one's distance if that is more. The clean fault's and the perfect crystal's values are from smaller cells, with their own meshes and cutoffs. VASP's warning BRMIX is harmless where it comes from starting a charged cell with neutral atoms' densities.", "known_errors": "No segregation energy has been checked against a measurement. Wider or longer cells moved ten guests' energies by 0.003 eV (3%) on average, and at most by 0.019. A search with about three times the starts, and harder shakes, changed one of 32 cases drawn at random by over 0.01 eV: an interstitial H, by 0.08. None of those guests had a lone pair. Any checks and tests that are quoted were made in another program, our DFT code, on like cells. On 33 cases in semiconductors, the two programs' segregation energies differed on average by 0.005 eV (2%) in r²SCAN and 0.004 (2%) in HSE06, and at most by 0.04 of 1.5 eV.", "segregation_energy_on_the_lowest_site_found_in_or_beside_the_fault_eV": {"r2SCAN": -0.009, "HSE06": -0.105, "PBEsol": -0.09}, "agreement": "A method is within 0.01 of zero, so the sign is unsure. They span 0.096, or 141% of their mean size.", "sites": [{"height_ang": 0.0, "segregation_energy_eV": {"r2SCAN": 0.009}, "r2SCAN": {"neighbours_ang": "2 Si at 2.239, 2 Si at 2.506, 2 Si at 2.513, 2 Si at 2.537", "bader_charge_e": 0.0, "gap_on_a_mesh_that_misses_the_band_edges_eV": 0.77}}, {"height_ang": -0.03, "segregation_energy_eV": {"r2SCAN": 0.245}, "r2SCAN": {"neighbours_ang": "2 Si at 2.519, 2 Si at 2.539, 1 Si at 2.544, 1 Si at 2.565, 1 Si at 2.959, 2 Si at 2.987, 1 Si at 2.992, 2 Si at 3.021", "bader_charge_e": 0.3, "gap_on_a_mesh_that_misses_the_band_edges_eV": 0.38}}, {"height_ang": 1.49, "segregation_energy_eV": {"r2SCAN": 0.056}, "r2SCAN": {"neighbours_ang": "3 Si at 2.334, 3 Si at 2.358", "bader_charge_e": -0.1, "gap_on_a_mesh_that_misses_the_band_edges_eV": 0.65}}, {"height_ang": 2.8, "segregation_energy_eV": {"r2SCAN": -0.009, "HSE06": -0.108, "PBEsol": -0.091}, "r2SCAN": {"neighbours_ang": "2 Si at 2.411, 1 Si at 2.423, 1 Si at 2.441, 1 Si at 2.692, 1 Si at 2.705, 1 Si at 2.729, 1 Si at 2.738, 1 Si at 2.763, 1 Si at 2.776", "bader_charge_e": 0.2, "gap_on_a_mesh_that_misses_the_band_edges_eV": 0.64}}, {"height_ang": 3.15, "segregation_energy_eV": {"r2SCAN": 0.08}, "r2SCAN": {"neighbours_ang": "4 Si at 2.347, 2 Si at 2.358", "bader_charge_e": 0.0, "gap_on_a_mesh_that_misses_the_band_edges_eV": 0.7}}, {"height_ang": 3.53, "segregation_energy_eV": {"r2SCAN": -0.008}, "r2SCAN": {"neighbours_ang": "2 Si at 2.418, 2 Si at 2.423, 2 Si at 2.716, 1 Si at 2.720, 2 Si at 2.748, 1 Si at 2.754", "bader_charge_e": 0.2, "gap_on_a_mesh_that_misses_the_band_edges_eV": 0.66}}, {"height_ang": 4.73, "segregation_energy_eV": {"r2SCAN": 0.062}, "r2SCAN": {"neighbours_ang": "3 Si at 2.343, 3 Si at 2.348", "bader_charge_e": -0.1, "gap_on_a_mesh_that_misses_the_band_edges_eV": 0.68}}, {"height_ang": 12.63, "segregation_energy_eV": {"r2SCAN": 0.217}, "r2SCAN": {"neighbours_ang": "1 Si at 2.517, 2 Si at 2.529, 2 Si at 2.544, 1 Si at 2.559, 1 Si at 2.968, 2 Si at 2.989, 1 Si at 3.001, 1 Si at 3.008, 1 Si at 3.023", "bader_charge_e": 0.3, "gap_on_a_mesh_that_misses_the_band_edges_eV": 0.47}}, {"height_ang": 12.65, "segregation_energy_eV": {"r2SCAN": 0.011}, "r2SCAN": {"neighbours_ang": "2 Si at 2.240, 2 Si at 2.511, 4 Si at 2.523", "bader_charge_e": 0.0, "gap_on_a_mesh_that_misses_the_band_edges_eV": 0.89}}, {"height_ang": -12.65, "segregation_energy_eV": {"r2SCAN": 0.072}, "r2SCAN": {"neighbours_ang": "2 Si at 2.293, 4 Si at 2.358", "bader_charge_e": -0.1, "gap_on_a_mesh_that_misses_the_band_edges_eV": 0.8}}, {"height_ang": 14.24, "role": "the reference", "stands_at_eV": 0.0, "r2SCAN": {"neighbours_ang": "6 Si at 2.345", "bader_charge_e": -0.1, "gap_on_a_mesh_that_misses_the_band_edges_eV": 0.78}}, {"height_ang": -15.81, "segregation_energy_eV": {"r2SCAN": 0.009}, "r2SCAN": {"neighbours_ang": "2 Si at 2.240, 4 Si at 2.514, 2 Si at 2.530", "bader_charge_e": 0.0, "gap_on_a_mesh_that_misses_the_band_edges_eV": 0.92}}], "clean_fault_r2SCAN": {"energy_mJ_per_m2": -84.4, "expansion_along_the_normal_ang": -0.052, "volume_for_each_site_ang3": 20.08}, "perfect_crystal_r2SCAN": {"space_group": "P6_3/mmc (194)", "unstrained_cell_to_which_the_indices_refer": {"a_ang": 3.829, "b_ang": 3.829, "c_ang": 6.337, "alpha": 90.0, "beta": 90.0, "gamma": 120.0}, "bulk_modulus_at_fixed_shape_and_sites_GPa": 97, "unstrained_gap_on_its_own_denser_mesh_eV": 0.62}, "structures_r2SCAN": {"about": "The atoms are those nearest the guest, in Å from it, with z along the fault's normal.", "cell_ang": [[11.487, -6.632, 0.0], [0.0, 13.264, 0.0], [0.0, 0.0, 31.632]], "at_a_height_of_2.78_ang": ["Cu 0.000 0.000 0.000", "Si 1.966 1.119 -0.825", "Si -1.983 1.116 -0.823", "Si -0.012 -0.023 2.422", "Si -0.011 -2.291 -0.820", "Si 1.917 1.090 1.564", "Si -1.940 1.090 1.565", "Si -0.010 2.204 -1.608", "Si -0.012 -2.247 1.566", "Si 1.918 -1.133 -1.608", "Si -1.939 -1.134 -1.607"], "at_the_reference": ["Cu 0.000 0.000 0.000", "Si -1.998 -1.154 0.411", "Si -0.001 2.307 0.412", "Si 1.998 -1.155 0.411", "Si 1.996 1.152 -0.438", "Si 0.000 -2.306 -0.438", "Si -1.997 1.153 -0.438", "Si 0.000 2.225 2.778", "Si -1.928 -1.114 2.778", "Si 1.927 -1.114 2.778", "Si 1.927 1.112 -2.805", "Si 0.000 -2.226 -2.804", "Si -1.927 1.112 -2.804", "Si 1.915 1.105 3.560", "Si -1.915 1.105 3.560", "Si 0.000 -2.213 3.560", "Si -1.916 -1.106 -3.587", "Si -0.001 2.211 -3.587", "Si 1.915 -1.106 -3.587"]}, "run_times": ["r²SCAN relaxation of the perfect crystal, in VASP (4 atoms): 144 s on 16 vCPUs (AMD EPYC).", "r²SCAN relaxation of a fault, with single points of it and of the perfect crystal, in VASP (20 atoms): 182 s on 32 vCPUs (AMD EPYC).", "a search of a guest's sites and forms on the learned potential PET-MAD (240 atoms): 211 s on 16 vCPUs (AMD EPYC).", "r²SCAN runs of the wide cell without a guest, in VASP, 2 runs (240 atoms): 716 to 2,358 s each on 32 vCPUs (AMD EPYC).", "r²SCAN relaxation and single point of a guest at one site, in VASP, 16 runs (241 atoms): 3,521 to 9,480 s each on 32 vCPUs (AMD EPYC, Intel Xeon).", "HSE06 single points on r²SCAN's structures, in VASP, 3 runs (241 atoms): 3,168 to 7,063 s each on 32 vCPUs (AMD EPYC).", "PBEsol search for the perfect crystal's volume, in VASP (4 atoms): 27 s on 16 vCPUs (AMD EPYC).", "PBEsol single points on r²SCAN's structures, in VASP, 3 runs (241 atoms): 570 to 2,333 s each on 32 vCPUs (AMD EPYC)."]}